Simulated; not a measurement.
{"material": "Fd-3m CoAl₂O₄(110) on F-43m CdS(110)", "family": "junctions of semiconductors and insulators", "design": {"substrate": "CdS F-43m", "film": "CoAl2O4", "fit": 1}, "method": "One abrupt interface between two stoichiometric slabs in vacuum, at 0 K, with the film strained to the substrate. Indices are on the axes of each space group's standard setting. Each crystal was relaxed beforehand in r²SCAN+rVV10 in VASP. The learned potential PET-MAD ranked its faces and endings, and with D3 chose the arrangement, and but for magnetic metals and some other magnets set the film's thinning and inner displacements and each slab's far face, which DFT holds as they are. r²SCAN+rVV10 in our DFT code (PAW, 480 eV, dipole correction) relaxed up to 6 Å on each side of the interface, and the same atoms of each slab alone, for up to three pairs of endings. The values are those of the pair with the highest work of separation less the cost of its two cuts, which is the potential's less what the bare slabs gain in DFT. Band edges are those of the unstrained bulk crystals in HSE06, plus any spin–orbit shift from r²SCAN in VASP, lined up by the atoms' potentials in each slab's middle, and followed to the interface along any field there.", "check_against_measurements": {"summary": "The valence offsets were compared with published measurements on 103 pairs, whatever face was measured, and the conduction offsets on 40, many of them derived from measured gaps. They were 0.91 and 0.93 eV off (root mean square). Half of the valence offsets were within 0.38 eV, but 19 missed by over 1 eV, and the worst by 3.9 eV. Sorted afterwards, those with a face that is said to be made neutral by a partly filled plane, or with a warning of a field, did no better than predicting no change, and those with a gap of over 6 eV were about 1.2 eV off. The work and the dipole are unchecked. About a fifth of the library was added after this comparison: most of its magnets, ordered alloys and semimetals, every crystal of over 24 atoms, and those with Pr, Nd or a noble gas.", "properties": {"valence offset": {"bar": "missed, with a mean error in a change of 0.92 eV, against a bar of 0.35 and 1.76 for predicting no change", "least_change_taken_as_resolved": "0.95 eV"}, "conduction offset": {"bar": "missed, with a mean error in a change of 0.70 eV, against a bar of 0.35 and 1.42 for predicting no change", "least_change_taken_as_resolved": "0.95 eV"}}}, "known_limit": "Our DFT code often warns that a k-mesh, which is shifted off Γ, lacks the crystal's symmetry. For 107 bulk crystals with that warning, the HSE06 gaps were within 0.1 eV of VASP's. Its effect on the slabs is untested.", "warnings": ["HSE06 can miss a magnet's gap by over 1 eV. It makes those of iron(III)'s and chromium(III)'s oxides too wide, and those of manganese(II)'s compounds too narrow.", "Nothing tests how far the two crystals would react in time, or whether this interface could be grown. Other faces, endings or oxygen contents can give very different values."], "caution": "Some of these results are doubtful; see the notes after them.", "substrate": {"formula": "CdS", "space_group": "F-43m", "lattice_lengths_A": [5.862, 5.862, 5.862], "face": "(110)", "cells_in_the_ending": 1, "outer_planes_before_relaxing": "CdS, CdS at 2.1 Å", "on_the_relaxed_bare_face": "each element's outermost atom lies at a depth of 0.0 Å for S and 0.7 Å for Cd", "hse06_gap_eV": 2.11, "r2scan_rvv10_gap_without_spin_orbit_coupling_eV": 1.5, "spin_orbit_coupling_included": true, "bare_ionisation_energy_eV": 6.69, "bare_electron_affinity_eV": 4.58}, "film": {"formula": "CoAl2O4", "space_group": "Fd-3m", "lattice_lengths_A": [8.068, 8.068, 8.068], "face": "(110)", "cells_in_the_ending": 1, "outer_planes_before_relaxing": "AlO, O at 0.3 Å, Co₂Al₂O₄ at 1.6 Å, Al₂O₂ at 2.9 Å (the cut goes through a plane of Al₂O₂, and leaves it partly filled, with AlO)", "on_the_relaxed_bare_face": "each element's outermost atom lies at a depth of 0.0 Å for O, 0.5 Å for Al and 1.3 Å for Co", "space_group_note": "The group is that without the spins. The cell was relaxed in a magnetic order of lower symmetry.", "note": "The lattice lengths are the unstrained crystal's, and the bare levels the strained film's.", "hse06_gap_eV": 5.09, "r2scan_rvv10_gap_without_spin_orbit_coupling_eV": 2.26, "spin_orbit_coupling_included": false, "bare_ionisation_energy_eV": 7.26, "bare_electron_affinity_eV": 2.17}, "fit": "1 cell of CoAl₂O₄(110) on 2 of CdS(110), with [1-10] along [001], in 48.6 Å² and 142 atoms; the film is strained by +2.8% and +2.8% in the plane and −1.4% along its normal", "values": {"valence_offset_eV": -0.26, "conduction_offset_eV": 2.72, "work_of_separation_J_per_m2": 1.14, "shortest_distance_across_A": 2.26, "interface_dipole_eV": 0.31, "alignment": "straddling (type I), with the lower conduction edge in CdS and the higher valence edge in CdS"}, "standard_errors": {}, "definitions": {"valence_offset_eV": "The film's valence edge less the substrate's.", "conduction_offset_eV": "The film's conduction edge less the substrate's.", "work_of_separation_J_per_m2": "The energy to part the interface into two relaxed slabs, with the film still strained.", "shortest_distance_across_A": "The shortest distance between an atom of the substrate and one of the film.", "interface_dipole_eV": "How far joining raises the film's levels against the substrate's, from where a common vacuum level puts them."}, "search": ["the learned potential PET-MAD, with D3's dispersion, relaxed 32 placings, and has a work of separation of 1.10 J/m² for this one", "CdS ends, before relaxing and in one cell of its face, in CdS, CdS at 2.1 Å", "CoAl₂O₄ ends, before relaxing and in one cell of its face, in AlO, O at 0.3 Å, Co₂Al₂O₄ at 1.6 Å, Al₂O₂ at 2.9 Å (the cut goes through a plane of Al₂O₂, and leaves it partly filled, with AlO)", "the potential has no spin, and was given Zn in place of Co"], "other_endings": [], "bonding": "shortest distance across 2.26 Å (O–Cd, the film's atom first); contacts within 1.17 times their covalent radii and 0.7 Å of both atoms' shortest: O–Cd 4.1 per nm² at 2.26–2.32 Å, Co–S 2.1 per nm² at 2.32 Å, Al–S 2.1 per nm² at 2.55 Å, Al–Cd 2.1 per nm² at 3.04 Å", "magnetism": ["bulk CoAl₂O₄ is antiferromagnetic, with 2.6 µB on Co, which came lowest from 2 collinear starts in VASP's r²SCAN before it was relaxed, by 16 meV for each magnetic atom; longer and non-collinear orders weren't tried, and the real crystal's may differ", "in our DFT code's spheres, which differ from VASP's, its magnetic atoms nearest the interface have 2.4 µB on Co, against 2.4 µB on Co at the bare face; inside the slab they have 2.4 µB on Co", "CoAl₂O₄'s cells are counted as magnetic ones, and its slab's moments needn't cancel", "with spins started as in the bulk, the joined cell has 0.0 µB, and its parts 0.0"], "moments_of_the_structures_atoms_bohr_magnetons": [0.0, 0.0, 0.0, 0.0, 0.0, 0.0, 0.0, 0.0, 0.0, 0.0, 0.0, 0.0, 0.0, -0.0, 0.0, 0.0, 0.0, -0.0, -0.0, 0.0, -0.0, -0.0, 0.0, 0.0, 0.0, 0.0, 0.0, 0.0, 0.0, 0.0, 0.0, -0.0, -0.0, -0.0, 0.0, -0.0, -0.0, -0.0, 0.0, -0.0, -0.0, -0.0, -0.0, -0.04, 0.05, 0.0, -0.01, 2.44, -2.35, 0.0, 0.0, -0.06, 0.05, 0.05, -0.06, -0.05, 0.05, 0.0, -0.0, 0.04, -0.07, 2.43, -2.44, -0.0, -0.0, -0.06, 0.05, 0.05, -0.06, -0.06, 0.06, -0.0, -0.0, 0.06, -0.06, 2.44, -2.45, 0.0, 0.0, -0.05, 0.05, 0.05, -0.05, -0.06, 0.06, -0.0, -0.0, 0.06, -0.06, 2.45, -2.44, 0.0, -0.0, -0.05, 0.05, 0.05, -0.05, -0.06, 0.06, -0.0, -0.0, 0.06, -0.06, 2.44, -2.45, -0.0, -0.0, -0.05, 0.05, 0.05, -0.05, -0.06, 0.06, -0.0, 0.0, 0.06, -0.06, 2.46, -2.45, -0.0, -0.0, -0.06, 0.05, 0.05, -0.06, -0.06, 0.06, -0.0, 0.0, 0.05, -0.05, 2.43, -2.41, 0.0, 0.0, -0.05, 0.07, 0.05, -0.05, -0.01, 0.0, 0.04], "structure": {"cell_A": [[0.0, 5.862, 0.0], [-8.29, 0.0, 0.0], [0.0, 0.0, 56.0]], "symbols": "Cd S Cd S Cd S Cd S Cd S Cd S Cd S Cd S Cd S Cd S Cd S Cd S Cd S Cd S Cd S Cd S Cd S Cd S Cd S Cd S Cd S Cd S O Al O Co Co Al Al O O O O O O Al Al O O Co Co Al Al O O O O O O Al Al O O Co Co Al Al O O O O O O Al Al O O Co Co Al Al O O O O O O Al Al O O Co Co Al Al O O O O O O Al Al O O Co Co Al Al O O O O O O Al Al O O Co Co Al Al O O O O O Al O", "substrate_atoms": 44, "positions_from_the_learned_potential_A": [[-4.14, 0.44, 7.96], [-2.06, 1.59, 7.31], [-2.07, 2.96, 9.4], [-4.14, 4.42, 9.57], [-4.14, 0.05, 11.64], [-2.07, 1.51, 11.54], [-2.07, 2.93, 13.65], [-4.15, 4.4, 13.65], [-4.15, 0.0, 15.72], [-2.07, 1.47, 15.72], [-2.07, 2.93, 17.79], [-4.15, 4.4, 17.79], [-4.15, 0.0, 19.87], [-2.07, 1.47, 19.87], [-2.07, 2.93, 21.94], [-4.15, 4.4, 21.94], [-4.24, 0.19, 23.78], [-2.07, 1.49, 24.03], [-2.0, 2.98, 26.13], [-4.14, 4.27, 25.72], [-4.25, 0.45, 27.01], [-2.27, 1.44, 28.12], [-8.28, 0.44, 7.96], [-6.21, 1.59, 7.31], [-6.21, 2.96, 9.4], [-8.28, 4.42, 9.57], [-8.29, 0.05, 11.64], [-6.21, 1.51, 11.54], [-6.22, 2.93, 13.65], [0.0, 4.4, 13.65], [0.0, 0.0, 15.72], [-6.22, 1.47, 15.72], [-6.22, 2.93, 17.79], [0.0, 4.4, 17.79], [0.0, 0.0, 19.87], [-6.22, 1.47, 19.87], [-6.22, 2.93, 21.94], [0.0, 4.4, 21.94], [-8.21, 0.12, 23.9], [-6.24, 1.64, 24.15], [-6.32, 3.34, 26.59], [-0.1, 4.54, 26.01], [-0.12, 0.12, 28.04], [-6.24, 1.34, 28.09], [-5.9, 4.13, 48.69], [-4.28, 4.12, 48.23], [-2.45, 4.13, 48.28], [-7.35, 4.12, 47.44], [-5.09, 1.19, 46.83], [-2.09, 5.43, 46.95], [-2.09, 2.82, 46.95], [-4.07, 2.77, 47.01], [-0.32, 2.62, 47.04], [-0.32, 5.63, 47.03], [-4.07, 5.47, 47.01], [-2.37, 4.12, 45.68], [-2.13, 1.19, 46.02], [-0.08, 1.19, 45.9], [-4.3, 4.12, 45.58], [-6.19, 4.12, 45.56], [-6.49, 1.19, 45.59], [-3.24, 1.19, 44.31], [-1.03, 4.12, 44.23], [-6.39, 2.67, 44.3], [-6.39, 5.57, 44.3], [-8.28, 5.77, 44.29], [-4.42, 5.45, 44.26], [-4.41, 2.8, 44.26], [-8.28, 2.47, 44.29], [-6.47, 1.19, 43.05], [-6.23, 4.12, 43.05], [-4.28, 4.12, 42.89], [-0.13, 1.19, 42.89], [-2.08, 1.19, 42.74], [-2.33, 4.12, 42.74], [-7.42, 4.13, 41.49], [-5.28, 1.18, 41.49], [-2.2, 5.59, 41.49], [-2.2, 2.66, 41.49], [-4.15, 2.82, 41.49], [-0.26, 2.5, 41.49], [-0.27, 5.76, 41.49], [-4.14, 5.41, 41.49], [-2.33, 4.12, 40.23], [-2.08, 1.19, 40.23], [-0.13, 1.19, 40.08], [-4.28, 4.12, 40.08], [-6.23, 4.12, 39.93], [-6.47, 1.19, 39.93], [-3.28, 1.2, 38.67], [-1.13, 4.11, 38.67], [-6.35, 2.66, 38.67], [-6.35, 5.59, 38.67], [-0.01, 5.75, 38.67], [-4.4, 5.43, 38.67], [-4.42, 2.83, 38.67], [-8.28, 2.48, 38.67], [-6.47, 1.19, 37.42], [-6.23, 4.12, 37.42], [-4.28, 4.12, 37.27], [-0.13, 1.19, 37.27], [-2.08, 1.19, 37.11], [-2.33, 4.12, 37.11], [-7.42, 4.13, 35.86], [-5.28, 1.18, 35.86], [-2.2, 5.59, 35.86], [-2.2, 2.66, 35.86], [-4.15, 2.82, 35.86], [-0.26, 2.5, 35.86], [-0.27, 5.76, 35.86], [-4.14, 5.41, 35.86], [-2.33, 4.12, 34.61], [-2.08, 1.19, 34.61], [-0.13, 1.19, 34.46], [-4.28, 4.12, 34.46], [-6.23, 4.12, 34.3], [-6.47, 1.19, 34.3], [-3.25, 1.2, 33.03], [-1.05, 4.12, 33.1], [-6.37, 2.66, 33.05], [-6.37, 5.59, 33.04], [-8.28, 5.77, 33.03], [-4.41, 5.44, 33.1], [-4.41, 2.81, 33.09], [-8.27, 2.48, 33.05], [-6.47, 1.2, 31.75], [-6.2, 4.12, 31.8], [-4.27, 4.13, 31.78], [-0.09, 1.22, 31.51], [-2.09, 1.21, 31.38], [-2.35, 4.12, 31.62], [-7.3, 4.05, 30.13], [-5.29, 1.23, 30.21], [-2.17, 5.5, 30.4], [-2.12, 2.78, 30.27], [-4.11, 2.82, 30.37], [-0.31, 2.62, 30.31], [-0.32, 5.64, 30.26], [-4.12, 5.5, 30.41], [-2.46, 4.24, 29.05], [-4.28, 4.16, 29.19], [-5.93, 4.27, 28.69]], "relaxed_positions_A": [[-4.14, 0.44, 7.96], [-2.06, 1.59, 7.31], [-2.07, 2.96, 9.4], [-4.14, 4.42, 9.57], [-4.14, 0.05, 11.64], [-2.07, 1.51, 11.54], [-2.07, 2.93, 13.65], [-4.15, 4.4, 13.65], [-4.15, 0.0, 15.72], [-2.07, 1.47, 15.72], [-2.07, 2.93, 17.79], [-4.15, 4.4, 17.79], [-4.15, 0.0, 19.87], [-2.07, 1.47, 19.87], [-2.07, 2.93, 21.94], [-4.15, 4.4, 21.94], [-4.23, 0.18, 23.79], [-2.07, 1.49, 24.02], [-2.0, 2.98, 26.13], [-4.14, 4.27, 25.72], [-4.27, 0.45, 27.03], [-2.28, 1.43, 28.12], [-8.28, 0.44, 7.96], [-6.21, 1.59, 7.31], [-6.21, 2.96, 9.4], [-8.28, 4.42, 9.57], [-8.29, 0.05, 11.64], [-6.21, 1.51, 11.54], [-6.22, 2.93, 13.65], [0.0, 4.4, 13.65], [0.0, 0.0, 15.72], [-6.22, 1.47, 15.72], [-6.22, 2.93, 17.79], [0.0, 4.4, 17.79], [0.0, 0.0, 19.87], [-6.22, 1.47, 19.87], [-6.22, 2.93, 21.94], [0.0, 4.4, 21.94], [-8.21, 0.12, 23.91], [-6.23, 1.64, 24.15], [-6.32, 3.34, 26.59], [-0.1, 4.54, 26.01], [-0.12, 0.11, 28.05], [-6.25, 1.35, 28.11], [-5.9, 4.13, 48.7], [-4.28, 4.12, 48.23], [-2.45, 4.12, 48.28], [-7.36, 4.12, 47.44], [-5.09, 1.19, 46.84], [-2.09, 5.43, 46.96], [-2.09, 2.82, 46.96], [-4.07, 2.77, 47.02], [-0.33, 2.62, 47.04], [-0.33, 5.63, 47.04], [-4.07, 5.47, 47.01], [-2.38, 4.12, 45.68], [-2.13, 1.19, 46.02], [-0.08, 1.19, 45.9], [-4.3, 4.12, 45.59], [-6.19, 4.12, 45.56], [-6.49, 1.19, 45.59], [-3.24, 1.19, 44.31], [-1.03, 4.12, 44.23], [-6.39, 2.67, 44.31], [-6.39, 5.57, 44.31], [-8.28, 5.77, 44.29], [-4.42, 5.45, 44.27], [-4.42, 2.8, 44.27], [-8.29, 2.47, 44.3], [-6.48, 1.19, 43.05], [-6.23, 4.12, 43.05], [-4.28, 4.12, 42.9], [-0.14, 1.19, 42.9], [-2.09, 1.19, 42.74], [-2.33, 4.12, 42.74], [-7.42, 4.13, 41.49], [-5.28, 1.18, 41.49], [-2.21, 5.59, 41.49], [-2.21, 2.66, 41.49], [-4.15, 2.82, 41.49], [-0.26, 2.5, 41.49], [-0.28, 5.76, 41.49], [-4.14, 5.41, 41.49], [-2.33, 4.12, 40.24], [-2.09, 1.19, 40.24], [-0.13, 1.19, 40.08], [-4.28, 4.12, 40.09], [-6.23, 4.12, 39.93], [-6.48, 1.19, 39.93], [-3.28, 1.2, 38.68], [-1.14, 4.11, 38.68], [-6.35, 2.66, 38.68], [-6.35, 5.59, 38.68], [-0.01, 5.75, 38.68], [-4.41, 5.43, 38.68], [-4.42, 2.83, 38.68], [-8.29, 2.48, 38.68], [-6.48, 1.19, 37.43], [-6.23, 4.12, 37.43], [-4.28, 4.12, 37.27], [-0.14, 1.19, 37.27], [-2.09, 1.19, 37.12], [-2.33, 4.12, 37.12], [-7.42, 4.13, 35.87], [-5.28, 1.18, 35.87], [-2.21, 5.59, 35.87], [-2.21, 2.66, 35.87], [-4.15, 2.82, 35.87], [-0.26, 2.5, 35.87], [-0.28, 5.76, 35.87], [-4.14, 5.41, 35.87], [-2.33, 4.12, 34.61], [-2.09, 1.19, 34.61], [-0.13, 1.19, 34.46], [-4.28, 4.12, 34.46], [-6.23, 4.12, 34.31], [-6.48, 1.19, 34.31], [-3.25, 1.2, 33.03], [-1.05, 4.12, 33.11], [-6.37, 2.66, 33.06], [-6.37, 5.59, 33.05], [-8.28, 5.78, 33.03], [-4.42, 5.43, 33.1], [-4.42, 2.81, 33.1], [-8.27, 2.47, 33.06], [-6.47, 1.2, 31.76], [-6.2, 4.12, 31.8], [-4.27, 4.12, 31.78], [-0.09, 1.22, 31.51], [-2.08, 1.21, 31.38], [-2.35, 4.12, 31.62], [-7.3, 4.05, 30.11], [-5.28, 1.24, 30.22], [-2.17, 5.5, 30.41], [-2.12, 2.78, 30.27], [-4.1, 2.82, 30.37], [-0.3, 2.62, 30.32], [-0.32, 5.64, 30.27], [-4.12, 5.5, 30.41], [-2.45, 4.24, 29.05], [-4.27, 4.16, 29.19], [-5.91, 4.27, 28.68]], "largest_force_eV_per_A": 0.052}, "notes_on_the_results": {"warnings": ["Alone, the slab of CoAl₂O₄ has states deep in its gap, as a face that isn't fully reconstructed does. Its bare levels, the dipole and the work may therefore be far from a real surface's, and so may the line-up where the crystals hardly bond.", "The joined cell has rearranged, moving an atom of Cd in CdS by 1.2 Å, and another search could end elsewhere."]}, "run_times": ["structure search with the learned potential PET-MAD and D3 (142 atoms): 476 s on 16 vCPUs (AMD EPYC).", "r²SCAN+rVV10 potentials and edges of a bulk crystal in our DFT code, 2 runs (2 to 14 atoms): 10 to 13 s each on 16 vCPUs (AMD EPYC, Intel Xeon).", "HSE06 band edges of a bulk crystal in our DFT code, 2 runs (2 to 14 atoms): 7 to 35 s each on 16 vCPUs (AMD EPYC, Intel Xeon).", "r²SCAN+rVV10 relaxation of a slab in our DFT code, 3 runs (44 to 142 atoms): 21 to 583 s each on 16 vCPUs (AMD EPYC, Intel Xeon).", "r²SCAN+rVV10 single point of a slab in our DFT code (142 atoms): 321 s on 60 vCPUs (Intel Xeon).", "r²SCAN+rVV10 single point of a slab in our DFT code, 2 runs (44 to 98 atoms): 29 to 205 s each on 16 vCPUs (AMD EPYC, Intel Xeon)."]}